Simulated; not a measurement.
{"material": "Pnma Cr₃C(010) on P-6m2 InSe(0001)", "family": "metals on semiconductors and insulators", "design": {"substrate": "InSe P-6m2", "film": "Cr3C", "fit": 1}, "method": "One abrupt interface between two stoichiometric slabs in vacuum, at 0 K, with the film strained to the substrate. Indices are on the axes of each space group's standard setting. Each crystal was relaxed beforehand in r²SCAN+rVV10 in VASP. The learned potential PET-MAD ranked its faces and endings, and with D3 chose the arrangement, and but for magnetic metals and some other magnets set the film's thinning and inner displacements and each slab's far face, which DFT holds as they are. r²SCAN+rVV10 in our DFT code (PAW, 480 eV, dipole correction) relaxed up to 6 Å on each side of the interface, and the same atoms of each slab alone, for up to three pairs of endings. The values are those of the pair with the highest work of separation less the cost of its two cuts, which is the potential's less what the bare slabs gain in DFT. Band edges are those of the unstrained bulk crystals in HSE06, plus any spin–orbit shift from r²SCAN in VASP, lined up by the atoms' potentials in each slab's middle, and followed to the interface along any field there.", "check_against_measurements": {"summary": "The barriers were compared with published measurements on 249 pairs, whatever face was measured and with a pair's two barriers related by its measured gap, and were 0.45 eV off for electrons and 0.53 for holes (root mean square), with the largest misses on wide gaps. Their differences between two substrates under one metal beat predicting none, though for electrons only narrowly without the gaps of over 5 eV, but those between two metals on one substrate didn't: they were 0.44 eV off against 0.38, though 70% of those measured at 0.2 eV or more had the right sign. The works were compared with those of 62 pairs, mostly from liquid drops on ceramics or glass and then raised by 28% (the median by which the solid metals' calculated surface energies exceed their liquids' measured surface tensions), and were 0.76 J/m² too high on average, most of all on nitrides, SiC and diamond, and their differences were worse than predicting none (1.04 against 0.54 J/m²). The dipole is unchecked. Where two metals' barriers were calculated to differ by 0.65 eV or more, the measured difference was typically a third of that, so a ranking of metals is the calculation's, and may not hold in real contacts. The 25 electron barriers that were calculated at 0.6 eV or less, with 1.5 eV or more for holes, were 0.5 eV too low on average. About a fifth of the library was added after this comparison: most of its magnets, ordered alloys and semimetals, every crystal of over 24 atoms, and those with Pr, Nd or a noble gas. Eleven electron barriers with those metals, seven of them Cr's, were then 0.77 eV off, or 0.43 without Cr on BN, which was 2.2 eV too low. Three more were stopped unfinished.", "properties": {"electron barrier": {"bar": "missed, with an error in a change of substrate of 0.63 eV, against a bar of 0.40 and 1.31 for predicting no change", "least_change_taken_as_resolved": "0.65 eV"}, "hole barrier": {"bar": "missed, with an error in a change of substrate of 0.80 eV, against a bar of 0.40 and 1.71 for predicting no change", "least_change_taken_as_resolved": "0.8 eV"}}, "failed": {"a barrier's change between two metals on one substrate": "an error of 0.44 eV, against a bar of 0.40 and 0.38 for predicting no change", "work of separation": "an error in a change of 1.04 J/m², against a bar of 0.45 and 0.54 for predicting no change"}}, "known_limit": "Against measurements of liquid metals on crystals with a gap, this method's works of separation did worse than predicting no change. They are those of ideal, clean faces, and can be many times the measured ones, above all on diamond, SiC and nitrides.", "warnings": ["Nothing tests how far the two crystals would react in time, or whether this interface could be grown. Other faces, endings or oxygen contents can give very different values."], "caution": "Some of these results are doubtful; see the notes after them.", "substrate": {"formula": "InSe", "space_group": "P-6m2", "lattice_lengths_A": [4.026, 4.026, 16.891], "face": "(0001)", "cells_in_the_ending": 1, "outer_planes_before_relaxing": "Se, In at 1.3 Å", "on_the_relaxed_bare_face": "each element's outermost atom lies at a depth of 0.0 Å for Se and 1.3 Å for In", "hse06_gap_eV": 1.1, "r2scan_rvv10_gap_without_spin_orbit_coupling_eV": 0.79, "spin_orbit_coupling_included": true, "bare_ionisation_energy_eV": 5.66, "bare_electron_affinity_eV": 4.56}, "film": {"formula": "Cr3C", "space_group": "Pnma", "lattice_lengths_A": [5.187, 6.558, 4.47], "face": "(010)", "cells_in_the_ending": 1, "outer_planes_before_relaxing": "Cr₂, Cr₂ at 0.7 Å, Cr₂C₂ at 2.0 Å", "on_the_relaxed_bare_face": "each element's outermost atom lies at a depth of 0.0 Å for Cr and 1.8 Å for C", "note": "The lattice lengths are the unstrained crystal's, and the bare levels the strained film's.", "bare_work_function_eV": 4.58}, "fit": "4 cells of Cr₃C(010) on 7 of InSe(0001), with [10-2] along [5-4-10], in 98.3 Å² and 240 atoms; the film is strained by +3.2% and +2.7% in the plane and −2.6% along its normal", "values": {"electron_barrier_eV": 0.48, "hole_barrier_eV": 0.63, "work_of_separation_J_per_m2": 2.29, "shortest_distance_across_A": 2.35, "interface_dipole_eV": -0.46}, "standard_errors": {}, "definitions": {"electron_barrier_eV": "The substrate's conduction edge less the Fermi level.", "hole_barrier_eV": "The Fermi level less the substrate's valence edge.", "work_of_separation_J_per_m2": "The energy to part the interface into two relaxed slabs, with the film still strained.", "shortest_distance_across_A": "The shortest distance between an atom of the substrate and one of the film.", "interface_dipole_eV": "How far joining raises the film's levels against the substrate's, from where a common vacuum level puts them."}, "search": ["the learned potential PET-MAD, with D3's dispersion, relaxed 96 placings of 3 pairs of endings, and has a work of separation of 2.31 J/m² for this one", "InSe ends, before relaxing and in one cell of its face, in Se, In at 1.3 Å", "Cr₃C ends, before relaxing and in one cell of its face, in Cr₂, Cr₂ at 0.7 Å, Cr₂C₂ at 2.0 Å"], "other_endings": ["in the same DFT with Cr₃C ending in Cr₂, Cr₂C₂ at 1.3 Å, Cr₂ at 2.6 Å, which ranks 0.17 J/m² behind: electron barrier 0.51 eV, hole barrier 0.59 eV, dipole −0.76 eV and work of separation 2.29 J/m², with a bare work function of 4.31 eV for Cr₃C and Cr–Se nearest across (its joined cell's furthest atom, of In, moved 2.52 Å; less sure, for a rearranged joined cell)", "in the same DFT with Cr₃C ending in Cr₂C₂, Cr₂ at 1.3 Å, Cr₂ at 2.0 Å, which ranks 1.40 J/m² behind: electron barrier 0.18 eV, hole barrier 0.93 eV, dipole −0.72 eV and work of separation 0.87 J/m², with a bare work function of 4.01 eV for Cr₃C and Cr–Se nearest across (its joined cell's furthest atom, of In, moved 0.76 Å; less sure, for charge in r²SCAN's own bands)"], "bonding": "shortest distance across 2.35 Å (Cr–Se, the film's atom first); contacts within 1.17 times their covalent radii and 0.7 Å of both atoms' shortest: Cr–Se 31.5 per nm² at 2.35–3.02 Å, Cr–In 9.2 per nm² at 2.79–3.14 Å", "structure": {"cell_A": [[-2.013, 10.46, 0.0], [-8.052, -6.973, 0.0], [0.0, 0.0, 57.6]], "symbols": "Se In In Se Se In In Se Se In In Se Se In In Se Se In In Se Se In In Se Se In In Se Se In In Se Se In In Se Se In In Se Se In In Se Se In In Se Se In In Se Se In In Se Se In In Se Se In In Se Se In In Se Se In In Se Se In In Se Se In In Se Se In In Se Se In In Se Se In In Se Se In In Se Se In In Se Se In In Se Se In In Se Se In In Se Cr Cr C C Cr Cr Cr Cr Cr Cr C C Cr Cr Cr Cr Cr Cr C C Cr Cr Cr Cr Cr Cr C C Cr Cr Cr Cr Cr Cr C C Cr Cr Cr Cr Cr Cr C C Cr Cr Cr Cr Cr Cr C C Cr Cr Cr Cr Cr Cr C C Cr Cr Cr Cr Cr Cr C C Cr Cr Cr Cr Cr Cr C C Cr Cr Cr Cr Cr Cr C C Cr Cr Cr Cr Cr Cr C C Cr Cr Cr Cr Cr Cr C C Cr Cr Cr Cr Cr Cr C C Cr Cr Cr Cr Cr Cr C C Cr Cr Cr Cr Cr Cr C C Cr Cr Cr Cr", "substrate_atoms": 112, "positions_from_the_learned_potential_A": [[-6.03, -3.48, 7.12], [-6.03, -1.16, 8.4], [-6.04, -1.16, 11.19], [-6.04, -3.49, 12.45], [-4.03, -2.32, 15.58], [-6.04, -3.49, 16.84], [-6.04, -3.49, 19.63], [-4.03, -2.32, 20.9], [-6.04, -3.49, 24.02], [-6.04, -1.16, 25.29], [-6.04, -1.16, 28.08], [-6.04, -3.49, 29.34], [-4.03, -2.32, 32.47], [-6.05, -3.5, 33.66], [-6.69, -4.07, 36.3], [-4.47, -2.5, 37.03], [-8.05, 0.01, 7.12], [-8.05, 2.33, 8.4], [-8.05, 2.32, 11.19], [-8.05, -0.0, 12.45], [-6.04, 1.16, 15.58], [-8.05, -0.0, 16.84], [-8.05, -0.0, 19.63], [-6.04, 1.16, 20.9], [-8.05, -0.0, 24.02], [-8.05, 2.32, 25.29], [-8.05, 2.32, 28.08], [-8.05, -0.0, 29.34], [-6.04, 1.16, 32.47], [-8.09, 0.0, 33.89], [-9.01, 0.38, 36.69], [-6.2, 0.7, 37.54], [-4.02, 0.01, 7.12], [-4.02, 2.33, 8.4], [-4.03, 2.32, 11.19], [-4.03, -0.0, 12.45], [-2.01, 1.16, 15.58], [-4.03, -0.0, 16.84], [-4.03, -0.0, 19.63], [-2.01, 1.16, 20.9], [-4.03, -0.0, 24.02], [-4.03, 2.32, 25.29], [-4.03, 2.32, 28.08], [-4.03, -0.0, 29.34], [-2.01, 1.16, 32.47], [-4.01, 0.05, 33.82], [-3.59, 0.2, 36.76], [-1.44, 1.88, 37.94], [-6.03, 3.49, 7.12], [-6.03, 5.82, 8.4], [-6.04, 5.81, 11.19], [-6.04, 3.49, 12.45], [-4.03, 4.65, 15.58], [-6.04, 3.49, 16.84], [-6.04, 3.49, 19.63], [-4.03, 4.65, 20.9], [-6.04, 3.49, 24.02], [-6.04, 5.81, 25.29], [-6.04, 5.81, 28.08], [-6.04, 3.49, 29.34], [-4.03, 4.65, 32.47], [-6.04, 3.46, 33.8], [-5.08, 3.08, 36.52], [-4.26, 5.53, 38.23], [-8.05, -6.97, 7.12], [-8.05, -4.64, 8.4], [-8.05, -4.65, 11.19], [0.0, 0.0, 12.45], [-8.05, 4.65, 15.58], [0.0, 0.0, 16.84], [0.0, 0.0, 19.63], [-8.05, 4.65, 20.9], [0.0, 0.0, 24.02], [-8.05, -4.65, 25.29], [-8.05, -4.65, 28.08], [0.0, 0.0, 29.34], [-8.05, 4.65, 32.47], [-0.01, 0.02, 33.81], [-9.54, 3.26, 36.65], [-7.2, 4.5, 38.0], [-2.01, 3.49, 7.12], [-2.01, 5.82, 8.4], [-2.01, 5.81, 11.19], [-2.01, 3.49, 12.45], [-8.05, -2.32, 15.58], [-2.01, 3.49, 16.84], [-2.01, 3.49, 19.63], [-8.05, -2.32, 20.9], [-2.01, 3.49, 24.02], [-2.01, 5.81, 25.29], [-2.01, 5.81, 28.08], [-2.01, 3.49, 29.34], [-8.05, -2.32, 32.47], [-1.99, 3.48, 33.72], [-2.26, 4.25, 36.42], [-7.9, -2.21, 38.05], [-4.02, 6.98, 7.12], [-2.01, -1.16, 8.4], [-2.01, -1.16, 11.19], [-4.03, 6.97, 12.45], [-2.01, 8.14, 15.58], [-4.03, 6.97, 16.84], [-4.03, 6.97, 19.63], [-2.01, 8.14, 20.9], [-4.03, 6.97, 24.02], [-2.01, -1.16, 25.29], [-2.01, -1.16, 28.08], [-4.03, 6.97, 29.34], [-2.01, 8.14, 32.47], [-4.0, 6.96, 33.49], [-3.99, 7.24, 36.14], [-3.53, 8.71, 38.37], [-4.48, 5.66, 50.46], [-7.08, 4.6, 50.46], [-6.29, -3.17, 50.48], [-9.04, 4.07, 50.47], [-7.2, -4.68, 49.54], [-4.62, -3.6, 49.54], [-5.73, 4.63, 48.64], [-8.28, 3.49, 48.64], [-0.29, 1.25, 47.51], [-5.8, -4.59, 47.51], [-6.65, 3.18, 47.45], [-5.8, 6.28, 47.44], [-8.27, 3.51, 46.21], [-5.72, 4.61, 46.22], [-4.63, -3.57, 45.51], [-7.18, -4.67, 45.5], [-4.55, 5.67, 44.26], [-7.1, 4.57, 44.26], [-6.24, -3.28, 44.26], [-9.15, 4.13, 44.26], [-7.2, -4.65, 43.07], [-4.62, -3.59, 43.08], [-5.67, 4.63, 42.31], [-8.3, 3.57, 42.3], [-0.31, 1.33, 41.11], [-5.8, -4.59, 41.07], [-6.66, 3.25, 41.15], [-5.81, 6.3, 41.14], [-8.32, 3.58, 39.92], [-5.64, 4.62, 39.99], [-4.56, -3.77, 39.14], [-7.18, -4.54, 39.07], [-8.51, 2.17, 50.46], [-3.06, 8.08, 50.46], [-2.26, 0.31, 50.48], [-5.01, 7.56, 50.47], [-3.18, -1.19, 49.54], [-0.6, -0.11, 49.54], [-1.71, 8.12, 48.64], [-4.25, 6.98, 48.64], [-4.32, -2.23, 47.51], [-1.78, -1.1, 47.51], [-2.62, 6.67, 47.45], [-9.83, 2.8, 47.44], [-4.25, 7.0, 46.21], [-1.7, 8.09, 46.22], [-0.6, -0.09, 45.51], [-3.15, -1.18, 45.5], [-8.57, 2.19, 44.26], [-3.08, 8.05, 44.26], [-2.22, 0.2, 44.26], [-5.13, 7.62, 44.26], [-3.16, -1.16, 43.05], [-0.61, -0.11, 43.04], [-1.68, 8.11, 42.27], [-4.24, 7.04, 42.31], [-4.35, -2.21, 41.13], [-1.83, -1.05, 40.98], [-2.59, 6.67, 41.06], [-9.84, 2.8, 41.11], [-4.25, 7.1, 40.03], [-1.67, 8.09, 39.86], [-0.37, 0.12, 39.23], [-3.79, -1.33, 39.13], [-1.46, 2.17, 50.46], [-4.06, 1.11, 50.46], [-5.28, 3.8, 50.48], [-6.02, 0.58, 50.47], [-6.2, 2.29, 49.54], [-3.62, 3.38, 49.54], [-2.71, 1.14, 48.64], [-5.26, 0.01, 48.64], [-7.34, 1.25, 47.51], [-4.8, 2.38, 47.51], [-3.63, -0.3, 47.45], [-2.78, 2.8, 47.44], [-5.26, 0.02, 46.21], [-2.71, 1.12, 46.22], [-3.62, 3.4, 45.51], [-6.17, 2.3, 45.5], [-1.53, 2.19, 44.26], [-4.08, 1.08, 44.26], [-5.24, 3.69, 44.26], [-6.13, 0.65, 44.26], [-6.19, 2.32, 43.06], [-3.59, 3.4, 43.02], [-2.68, 1.15, 42.26], [-5.28, 0.1, 42.3], [-7.38, 1.31, 41.07], [-4.79, 2.41, 40.97], [-3.69, -0.25, 41.08], [-2.75, 2.78, 41.02], [-5.32, 0.13, 39.86], [-2.76, 1.1, 39.85], [-3.5, 3.3, 39.0], [-6.22, 2.43, 39.21], [-5.49, -1.31, 50.46], [-8.09, -2.38, 50.46], [-9.31, 0.31, 50.48], [-1.99, 4.07, 50.47], [-2.17, 5.78, 49.54], [-7.64, -0.11, 49.54], [-6.74, -2.34, 48.64], [-1.23, 3.49, 48.64], [-3.31, 4.74, 47.51], [-8.82, -1.1, 47.51], [-7.65, -3.79, 47.45], [-6.81, -0.69, 47.44], [-1.23, 3.51, 46.21], [-6.73, -2.37, 46.22], [-7.65, -0.09, 45.51], [-2.14, 5.79, 45.5], [-5.55, -1.3, 44.26], [-8.11, -2.41, 44.26], [-9.26, 0.2, 44.26], [-2.11, 4.13, 44.26], [-2.18, 5.8, 43.05], [-7.64, -0.09, 43.05], [-6.7, -2.33, 42.3], [-1.24, 3.56, 42.26], [-3.3, 4.74, 40.97], [-8.81, -1.12, 41.08], [-7.63, -3.72, 41.07], [-6.8, -0.63, 41.08], [-1.22, 3.56, 39.84], [-6.49, -2.31, 39.97], [-7.77, -0.04, 39.21], [-1.97, 5.67, 38.99]], "relaxed_positions_A": [[-6.03, -3.48, 7.12], [-6.03, -1.16, 8.4], [-6.04, -1.16, 11.19], [-6.04, -3.49, 12.45], [-4.03, -2.32, 15.58], [-6.04, -3.49, 16.84], [-6.04, -3.49, 19.63], [-4.03, -2.32, 20.9], [-6.04, -3.49, 24.02], [-6.04, -1.16, 25.29], [-6.04, -1.16, 28.08], [-6.04, -3.49, 29.34], [-4.03, -2.32, 32.47], [-6.05, -3.49, 33.67], [-6.87, -4.21, 36.26], [-4.58, -2.46, 37.08], [-8.05, 0.01, 7.12], [-8.05, 2.33, 8.4], [-8.05, 2.32, 11.19], [-8.05, 0.0, 12.45], [-6.04, 1.16, 15.58], [-8.05, 0.0, 16.84], [-8.05, 0.0, 19.63], [-6.04, 1.16, 20.9], [-8.05, 0.0, 24.02], [-8.05, 2.32, 25.29], [-8.05, 2.32, 28.08], [-8.05, 0.0, 29.34], [-6.04, 1.16, 32.47], [-8.07, -0.02, 33.92], [-9.09, 0.39, 36.68], [-6.29, 0.76, 37.6], [-4.02, 0.01, 7.12], [-4.02, 2.33, 8.4], [-4.03, 2.32, 11.19], [-4.03, 0.0, 12.45], [-2.01, 1.16, 15.58], [-4.03, 0.0, 16.84], [-4.03, 0.0, 19.63], [-2.01, 1.16, 20.9], [-4.03, 0.0, 24.02], [-4.03, 2.32, 25.29], [-4.03, 2.32, 28.08], [-4.03, 0.0, 29.34], [-2.01, 1.16, 32.47], [-4.02, 0.03, 33.83], [-3.69, 0.24, 36.8], [-1.5, 1.91, 38.02], [-6.03, 3.49, 7.12], [-6.03, 5.82, 8.4], [-6.04, 5.81, 11.19], [-6.04, 3.49, 12.45], [-4.03, 4.65, 15.58], [-6.04, 3.49, 16.84], [-6.04, 3.49, 19.63], [-4.03, 4.65, 20.9], [-6.04, 3.49, 24.02], [-6.04, 5.81, 25.29], [-6.04, 5.81, 28.08], [-6.04, 3.49, 29.34], [-4.03, 4.65, 32.47], [-6.05, 3.46, 33.81], [-5.11, 3.15, 36.56], [-4.23, 5.54, 38.24], [-8.05, -6.97, 7.12], [-8.05, -4.64, 8.4], [-8.05, -4.65, 11.19], [0.0, 0.0, 12.45], [-8.05, 4.65, 15.58], [0.0, 0.0, 16.84], [0.0, 0.0, 19.63], [-8.05, 4.65, 20.9], [0.0, 0.0, 24.02], [-8.05, -4.65, 25.29], [-8.05, -4.65, 28.08], [0.0, 0.0, 29.34], [-8.05, 4.65, 32.47], [-0.01, 0.02, 33.76], [-9.68, 3.22, 36.57], [-7.24, 4.57, 38.07], [-2.01, 3.49, 7.12], [-2.01, 5.82, 8.4], [-2.01, 5.81, 11.19], [-2.01, 3.49, 12.45], [-8.05, -2.32, 15.58], [-2.01, 3.49, 16.84], [-2.01, 3.49, 19.63], [-8.05, -2.32, 20.9], [-2.01, 3.49, 24.02], [-2.01, 5.81, 25.29], [-2.01, 5.81, 28.08], [-2.01, 3.49, 29.34], [-8.05, -2.32, 32.47], [-1.98, 3.48, 33.7], [-2.21, 4.37, 36.39], [-7.89, -2.22, 38.1], [-4.02, 6.98, 7.12], [-2.01, -1.16, 8.4], [-2.01, -1.16, 11.19], [-4.03, 6.97, 12.45], [-2.01, 8.14, 15.58], [-4.03, 6.97, 16.84], [-4.03, 6.97, 19.63], [-2.01, 8.14, 20.9], [-4.03, 6.97, 24.02], [-2.01, -1.16, 25.29], [-2.01, -1.16, 28.08], [-4.03, 6.97, 29.34], [-2.01, 8.14, 32.47], [-4.0, 6.95, 33.48], [-4.13, 7.29, 36.13], [-3.57, 8.68, 38.42], [-4.47, 5.7, 50.54], [-7.07, 4.64, 50.54], [-6.28, -3.13, 50.55], [-9.02, 4.11, 50.55], [-7.19, -4.64, 49.62], [-4.61, -3.55, 49.62], [-5.72, 4.67, 48.71], [-8.26, 3.53, 48.72], [-0.28, 1.29, 47.59], [-5.79, -4.55, 47.59], [-6.63, 3.22, 47.53], [-5.79, 6.33, 47.52], [-8.26, 3.55, 46.29], [-5.71, 4.65, 46.3], [-4.62, -3.53, 45.59], [-7.16, -4.63, 45.58], [-4.53, 5.71, 44.34], [-7.09, 4.61, 44.34], [-6.23, -3.24, 44.34], [-9.14, 4.18, 44.34], [-7.16, -4.63, 43.11], [-4.62, -3.55, 43.13], [-5.72, 4.66, 42.39], [-8.33, 3.57, 42.34], [-0.32, 1.33, 41.15], [-5.82, -4.57, 41.13], [-6.67, 3.29, 41.2], [-5.81, 6.35, 41.2], [-8.35, 3.59, 39.95], [-5.66, 4.7, 40.0], [-4.65, -3.7, 39.2], [-7.27, -4.47, 39.11], [-8.5, 2.21, 50.54], [-3.05, 8.13, 50.54], [-2.25, 0.36, 50.55], [-5.0, 7.6, 50.55], [-3.17, -1.15, 49.62], [-0.58, -0.07, 49.62], [-1.69, 8.16, 48.71], [-4.24, 7.02, 48.72], [-4.31, -2.19, 47.59], [-1.76, -1.06, 47.59], [-2.61, 6.71, 47.53], [-9.82, 2.84, 47.52], [-4.24, 7.04, 46.29], [-1.69, 8.14, 46.3], [-0.59, -0.04, 45.59], [-3.14, -1.14, 45.58], [-8.56, 2.23, 44.34], [-3.06, 8.09, 44.34], [-2.2, 0.24, 44.34], [-5.11, 7.66, 44.34], [-3.11, -1.14, 43.11], [-0.6, -0.06, 43.1], [-1.7, 8.15, 42.36], [-4.24, 7.06, 42.4], [-4.35, -2.18, 41.22], [-1.84, -1.04, 41.0], [-2.61, 6.7, 41.17], [-9.86, 2.81, 41.15], [-4.22, 7.07, 40.06], [-1.73, 8.1, 39.92], [-0.39, 0.09, 39.23], [-3.81, -1.28, 39.17], [-1.45, 2.21, 50.54], [-4.05, 1.15, 50.54], [-5.27, 3.84, 50.55], [-6.01, 0.63, 50.55], [-6.19, 2.33, 49.62], [-3.6, 3.42, 49.62], [-2.7, 1.19, 48.71], [-5.24, 0.05, 48.72], [-7.33, 1.29, 47.59], [-4.78, 2.43, 47.59], [-3.61, -0.26, 47.53], [-2.77, 2.84, 47.52], [-5.24, 0.07, 46.29], [-2.69, 1.16, 46.3], [-3.61, 3.44, 45.59], [-6.16, 2.35, 45.58], [-1.52, 2.23, 44.34], [-4.07, 1.12, 44.34], [-5.22, 3.73, 44.34], [-6.12, 0.69, 44.34], [-6.15, 2.35, 43.1], [-3.59, 3.47, 43.07], [-2.72, 1.18, 42.35], [-5.28, 0.13, 42.36], [-7.39, 1.34, 41.13], [-4.82, 2.45, 41.0], [-3.69, -0.23, 41.14], [-2.77, 2.82, 41.11], [-5.33, 0.14, 39.91], [-2.78, 1.15, 39.94], [-3.49, 3.31, 39.06], [-6.26, 2.52, 39.23], [-5.48, -1.27, 50.54], [-8.08, -2.33, 50.54], [-9.3, 0.36, 50.55], [-1.98, 4.11, 50.55], [-2.16, 5.82, 49.62], [-7.63, -0.07, 49.62], [-6.73, -2.3, 48.71], [-1.22, 3.53, 48.72], [-3.3, 4.78, 47.59], [-8.81, -1.06, 47.59], [-7.64, -3.75, 47.53], [-6.8, -0.65, 47.52], [-1.22, 3.55, 46.29], [-6.72, -2.32, 46.3], [-7.64, -0.04, 45.59], [-2.13, 5.83, 45.58], [-5.54, -1.26, 44.34], [-8.1, -2.37, 44.34], [-9.25, 0.24, 44.34], [-2.1, 4.18, 44.34], [-2.15, 5.83, 43.1], [-7.64, -0.05, 43.11], [-6.74, -2.3, 42.36], [-1.24, 3.56, 42.34], [-3.32, 4.76, 41.02], [-8.84, -1.1, 41.12], [-7.64, -3.69, 41.14], [-6.82, -0.6, 41.16], [-1.23, 3.59, 39.91], [-6.45, -2.29, 40.02], [-7.79, -0.02, 39.29], [-1.96, 5.64, 38.98]], "largest_force_eV_per_A": 0.065}, "notes_on_the_results": {"warnings": ["The joined cell has rearranged, moving an atom of Se in InSe by 1.8 Å, and another search could end elsewhere."]}, "run_times": ["structure search with the learned potential PET-MAD and D3 (240 atoms): 847 s on 16 vCPUs (AMD EPYC).", "r²SCAN+rVV10 potentials and edges of a bulk crystal in our DFT code (8 atoms): 7 s on 16 vCPUs (AMD EPYC).", "HSE06 band edges of a bulk crystal in our DFT code (8 atoms): 10 s on 16 vCPUs (AMD EPYC).", "r²SCAN+rVV10 relaxation of a slab in our DFT code, 9 runs (112 to 240 atoms): 124 to 3,939 s each on 16 vCPUs (Intel Xeon).", "r²SCAN+rVV10 single point of a slab in our DFT code, 3 runs (240 atoms): 710 to 809 s each on 60 vCPUs (Intel Xeon).", "r²SCAN+rVV10 single point of a slab in our DFT code, 4 runs (112 to 128 atoms): 243 to 572 s each on 16 vCPUs (Intel Xeon)."]}